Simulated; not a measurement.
{"subject": "Diffusion of P along the coincidence interface of Ru(0001) with O-terminated α-quartz SiO2(0001)", "series": ["Solutes and the host's own atoms diffusing along the coincidence interface of Ru(0001) with O-terminated α-quartz SiO2(0001), in which the moving element changes", "Diffusion of P along interfaces of Ru (hcp), in which the liner or cap changes"], "method": "Plane-wave PAW r²SCAN, at a cutoff of 540 eV, with no spin–orbit coupling, zero-point energy, tunnelling or entropy. The periodic cell has 159 sites and one defect, 9.8 Å from its images. Its size is fixed, as are the atoms at its second interface, 14.3 Å away through the Ru and 11.1 Å on the other side. The perfect crystal's cell has 96 sites, and meshes that are about as dense. A learned potential proposed the defect's forms and the hops between them, some of several atoms at once, from 4.5 Å into the Ru, where heights are negative, to 1.0 Å beyond the interface. The guest wasn't tried on the sites of the SiO2 or inside that, where it may lie lower. An optimiser of ours then relaxed on r²SCAN's forces the forms that might be lowest, and the forms and saddles of the lowest routes, aiming at 0.03 eV/Å, on 6 k-points and with a Gaussian smearing of 0.25 eV. Those runs had no spin. It passed by those of the host's hops that the potential, corrected by the case's DFT results, put about 0.3 eV or more under their route's top. For some lesser hop it found only a path that stays under the route's top, and no saddle. Hops in which atoms pass from site to site in a ring round the cell were left out. Each relaxed hop was traced from end to end, in steps that move no atom by more than about 1 Å, so a short one may have no points but its ends and its top. No frequencies were calculated. Each energy is a single point on 31 k-points, with a search for lower electronic states, extrapolated from a smearing of 0.15 eV. There the program solves a few k-points and interpolates to the rest, and the search's trials take a coarser mesh. The other methods are such single points on r²SCAN's deciding structures, on 31 k-points, scaled to their own volume of Ru: PBEsol (510 eV, lengths × 0.9954) and RPBE (510 eV, lengths × 1.0116). Lengths, charges and moments are r²SCAN's. A route is a chain of hops that carries P on without end, at least partly along the named direction, and its migration barrier is its highest point over that defect's lowest form. A guest and its vacancy or extra atom travel together, within about half the cell's width, so routes on which they part are left out. Each activation energy counts from the lowest state in its own cell, so where the interface binds the mover it can have a higher one than the crystal and still carry more. An activation energy adds the cost of forming that defect from the lowest state of P in the same cell, with the host's atoms taken from or given to the perfect crystal.", "known_errors": "In random cases without a gap, a second search, twice as hard and on another potential, changed the easiest direction's value by 0.03 eV on average (2% of the mean value), and by over 0.1 eV in 4 of 32, and the other direction's by 0.02 eV on average (1% of the mean value), and by over 0.1 eV in 3 of 32. In tests, mostly of metals' grain boundaries, a new search in a cell of about twice the area changed the easiest direction's value by 0.15 eV on average (8% of the mean value), and by over 0.1 eV in 7 of 12, and the other direction's by 0.13 eV on average (6% of the mean value), and by over 0.1 eV in 3 of 11. One ordered boundary or interface at 0 K isn't a real one, which is more disordered and has many routes.", "lab_check": "This sort missed its lab check, of activation energies along wires' interfaces. Differences between liners or caps were off by 0.39 eV, or 128% of their measured size. Real liners and caps are often amorphous, and ours are crystals.", "clean_interface": {"method": "r²SCAN", "surface_cells_of_wire_and_partner": [13, 4], "angle_between_their_shortest_lattice_vectors_deg": 13.9, "wire_strain_percent": 0, "partner_principal_strains_percent": [-0.9, -0.9], "wire_thickness_A": 14.3, "partner_thickness_A": 11.2, "wire_atoms_in_a_full_layer": 13, "wire_atoms_added_at_the_interface": 0, "wires_outer_layers": [{"atoms": 13, "spacing_from_the_partners_first_layer_A": 1.63}], "pairs_across_the_interface": {"Ru-O": {"shortest_A": 1.97, "within_2.54_A": {"pairs_per_nm2": 19.4, "mean_A": 2.16}}, "Ru-Si": {"shortest_A": 2.73, "within_3.08_A": {"pairs_per_nm2": 4.9, "mean_A": 2.97}}}, "work_of_parting_one_layer_within_the_wire_J_m2": 5.56, "found_by": "learned potentials' searches over translations and the number of the wire's atoms, with the lowest forms relaxed in r²SCAN. The orientation and termination were chosen, and the interface was kept sharp."}, "in_the_perfect_crystal": [{"defect": "P on a site", "searched": {"PET-MAD": {"starts": 5, "forms": 1}, "r²SCAN": {"forms": 1}}, "forms": [{"form": "A", "P": {"neighbours_A": {"Ru": [2.63, 2.63, 2.63, 2.63, 2.63, 2.64, 2.71, 2.72, 2.72, 2.72, 2.73, 2.73]}, "next_atom_beyond_those_A": 3.78, "Voronoi_volume_A3": 13.5, "from_the_nearest_Ru_site_A": 0.01, "Bader_charge_e": -0.37}, "over_the_lowest_form_eV": {"r²SCAN": 0.0}}], "lowest_form_over_the_lowest_state_of_P_here_eV": {"r²SCAN": 0.0, "PBEsol": 0.0, "RPBE": 0.0}}, {"defect": "P in place of Ru, with one Ru vacancy", "searched": {"PET-MAD": {"starts": 40, "forms": 12, "paths": 40}, "r²SCAN": {"forms": 3, "paths": 2, "further_tops_looked_at": 1}}, "forms": [{"form": "A", "P": {"neighbours_A": {"Ru": [2.57, 2.57, 2.58, 2.58, 2.66, 2.69, 2.69, 2.72, 2.72, 2.81, 2.81]}, "next_atom_beyond_those_A": 3.72, "Voronoi_volume_A3": 14.6, "from_the_nearest_Ru_site_A": 0.11, "Bader_charge_e": -0.38}, "emptiest_Ru_site_before_it_was_emptied": {"neighbours_A": {"Ru": [2.64, 2.64, 2.64, 2.64, 2.64, 2.64, 2.7, 2.7, 2.7, 2.7, 2.7, 2.7]}, "next_atom_beyond_those_A": 3.78, "Voronoi_volume_A3": 13.5}, "nearest_atom_to_that_site_now_A": 2.54, "P_to_that_A": 2.54, "over_the_lowest_form_eV": {"r²SCAN": 0.0}}, {"form": "B", "P": {"neighbours_A": {"Ru": [2.31, 2.32, 2.32, 2.32]}, "next_atom_beyond_those_A": 3.02, "Voronoi_volume_A3": 16.4, "from_the_nearest_Ru_site_A": 1.31, "Bader_charge_e": -0.11}, "emptiest_Ru_site_before_it_was_emptied": {"neighbours_A": {"Ru": [2.64, 2.64, 2.64, 2.64, 2.64, 2.64, 2.7, 2.7, 2.7, 2.7, 2.7, 2.7]}, "next_atom_beyond_those_A": 3.78, "Voronoi_volume_A3": 13.5}, "nearest_atom_to_that_site_now_A": 1.33, "P_to_that_A": 1.33, "over_the_lowest_form_eV": {"r²SCAN": 0.08}}, {"form": "C", "P": {"neighbours_A": {"Ru": [2.57, 2.58, 2.59, 2.59, 2.59, 2.6, 2.69, 2.7, 2.75, 2.85, 2.86]}, "next_atom_beyond_those_A": 3.66, "Voronoi_volume_A3": 14.4, "from_the_nearest_Ru_site_A": 0.16, "Bader_charge_e": -0.39}, "emptiest_Ru_site_before_it_was_emptied": {"neighbours_A": {"Ru": [2.64, 2.64, 2.64, 2.64, 2.64, 2.64, 2.7, 2.7, 2.7, 2.7, 2.7, 2.7]}, "next_atom_beyond_those_A": 3.78, "Voronoi_volume_A3": 13.5}, "nearest_atom_to_that_site_now_A": 2.61, "P_to_that_A": 2.71, "over_the_lowest_form_eV": {"r²SCAN": 0.09}}], "lowest_form_over_the_lowest_state_of_P_here_eV": {"r²SCAN": 2.3, "PBEsol": 2.54, "RPBE": 2.17}, "main_hops": [{"hop": 1, "between_forms": ["A", "B"], "atoms_that_move_A": [["P", 1.21]], "P_at_the_top": {"neighbours_A": {"Ru": [2.34, 2.35, 2.35, 2.35]}, "next_atom_beyond_those_A": 2.86, "Voronoi_volume_A3": 16.2, "Bader_charge_e": -0.17}, "top_over_its_two_ends_eV": {"r²SCAN": [0.1, 0.02]}, "top_over_the_lowest_form_eV": {"r²SCAN": 0.1}}, {"hop": 2, "between_forms": ["A", "C"], "atoms_that_move_A": [["Ru", 2.57]], "Ru_at_the_top": {"neighbours_A": {"P": [2.25], "Ru": [2.42, 2.54, 2.72, 2.74, 2.82]}, "next_atom_beyond_those_A": 2.93, "Voronoi_volume_A3": 17.3, "Bader_charge_e": 0.05}, "top_over_its_two_ends_eV": {"r²SCAN": [1.32, 1.23]}, "top_over_the_lowest_form_eV": {"r²SCAN": 1.32}}], "lowest_route_in_any_direction": {"hops_in_a_repeat": 8, "repeat_A": 4.26, "highest_hop": 2, "migration_barrier_eV": {"r²SCAN": 1.32, "PBEsol": 1.42, "RPBE": 1.18}}}, {"defect": "P as an interstitial, or on a site beside an interstitial Ru atom", "searched": {"PET-MAD": {"starts": 87, "forms": 15, "paths": 246}, "r²SCAN": {"forms": 2, "paths": 1, "further_tops_looked_at": 11}}, "forms": [{"form": "A", "P": {"neighbours_A": {"Ru": [2.13, 2.13, 2.13, 2.13, 2.13, 2.13]}, "next_atom_beyond_those_A": 3.34, "Voronoi_volume_A3": 9.7, "from_the_nearest_Ru_site_A": 1.89, "Bader_charge_e": 0.13}, "over_the_lowest_form_eV": {"r²SCAN": 0.0}}], "lowest_form_over_the_lowest_state_of_P_here_eV": {"r²SCAN": 3.06, "PBEsol": 3.37, "RPBE": 2.77}, "main_hops": [{"hop": 1, "between_forms": ["A", "A"], "atoms_that_move_A": [["P", 2.71]], "P_at_the_top": {"neighbours_A": {"Ru": [2.04, 2.07, 2.07, 2.17]}, "next_atom_beyond_those_A": 2.85, "Voronoi_volume_A3": 11.5, "Bader_charge_e": 0.52}}], "lowest_route_in_any_direction": {"hops_in_a_repeat": 1, "repeat_A": 2.7, "highest_hop": 1}}], "at_the_interface": [{"defect": "P on a site", "searched": {"PET-MAD": {"starts": 42, "forms": 26}, "r²SCAN": {"forms": 3}}, "forms": [{"form": "A", "P": {"height_A": -1.07, "neighbours_A": {"Ru": [2.33, 2.45, 2.54, 2.55, 2.56, 2.7, 2.79, 2.85, 2.89]}, "next_atom_beyond_those_A": 3.15, "Voronoi_volume_A3": 15.2, "from_the_nearest_Ru_site_A": 0.33, "Bader_charge_e": -0.28}, "over_the_lowest_form_eV": {"r²SCAN": 0.0}}], "lowest_form_over_the_lowest_state_of_P_here_eV": {"r²SCAN": 0.62, "PBEsol": 0.29, "RPBE": 0.34}}, {"defect": "P in place of Ru, with one Ru vacancy", "searched": {"PET-MAD": {"starts": 292, "forms": 336, "paths": 381}, "r²SCAN": {"forms": 46, "paths": 21, "further_tops_looked_at": 25}}, "forms": [{"form": "A", "P": {"height_A": -1.06, "neighbours_A": {"Ru": [2.35, 2.46, 2.5, 2.59, 2.59, 2.63, 2.75, 2.83]}, "next_atom_beyond_those_A": 3.09, "Voronoi_volume_A3": 15.9, "from_the_nearest_Ru_site_A": 0.3, "Bader_charge_e": -0.27}, "emptiest_Ru_site_before_it_was_emptied": {"height_A": -0.76, "neighbours_A": {"O": [2.07, 2.13]}, "next_atom_beyond_those_A": 2.55, "Voronoi_volume_A3": 12.5}, "nearest_atom_to_that_site_now_A": 1.7, "P_to_that_A": 2.77, "host_atoms_well_off_their_sites": 1, "over_the_lowest_form_eV": {"r²SCAN": 0.0}}, {"form": "B", "P": {"height_A": -1.07, "neighbours_A": {"Ru": [2.22, 2.25, 2.34, 2.38, 2.61]}, "next_atom_beyond_those_A": 3.09, "Voronoi_volume_A3": 16.6, "from_the_nearest_Ru_site_A": 1.19, "Bader_charge_e": -0.08}, "emptiest_Ru_site_before_it_was_emptied": {"height_A": -0.87, "neighbours_A": {"O": [2.19, 2.76], "Ru": [2.52, 2.55, 2.56, 2.58, 2.65, 2.67, 2.7, 2.71, 2.75]}, "next_atom_beyond_those_A": 3.11, "Voronoi_volume_A3": 13.3}, "nearest_atom_to_that_site_now_A": 1.73, "P_to_that_A": 1.73, "over_the_lowest_form_eV": {"r²SCAN": 1.19}}, {"form": "C", "P": {"height_A": -1.14, "neighbours_A": {"Ru": [2.3, 2.42, 2.43, 2.44, 2.46, 2.56]}, "next_atom_beyond_those_A": 2.86, "Voronoi_volume_A3": 15.2, "from_the_nearest_Ru_site_A": 0.34, "Bader_charge_e": -0.21}, "emptiest_Ru_site_before_it_was_emptied": {"height_A": -0.77, "neighbours_A": {"O": [2.22, 2.49], "Ru": [2.59, 2.59, 2.6, 2.62, 2.64, 2.64, 2.71, 2.8, 2.81]}, "next_atom_beyond_those_A": 3.45, "Voronoi_volume_A3": 13.7}, "nearest_atom_to_that_site_now_A": 2.12, "P_to_that_A": 2.78, "host_atoms_well_off_their_sites": 3, "over_the_lowest_form_eV": {"r²SCAN": 1.31}}, {"form": "D", "P": {"height_A": -1.1, "neighbours_A": {"Ru": [2.31, 2.44, 2.49, 2.49, 2.51, 2.68], "O": [2.87]}, "next_atom_beyond_those_A": 2.99, "Voronoi_volume_A3": 16.3, "from_the_nearest_Ru_site_A": 0.37, "Bader_charge_e": -0.21, "moment_muB": -0.0}, "emptiest_Ru_site_before_it_was_emptied": {"height_A": -0.87, "neighbours_A": {"O": [2.19, 2.76], "Ru": [2.52, 2.55, 2.56, 2.58, 2.65, 2.67, 2.7, 2.71, 2.75]}, "next_atom_beyond_those_A": 3.11, "Voronoi_volume_A3": 13.3}, "nearest_atom_to_that_site_now_A": 2.43, "P_to_that_A": 2.48, "over_the_lowest_form_eV": {"r²SCAN": 1.33}}, {"form": "E", "P": {"height_A": -1.13, "neighbours_A": {"Ru": [2.33, 2.4, 2.44, 2.5, 2.56, 2.59, 2.69, 2.93], "O": [2.95]}, "next_atom_beyond_those_A": 3.02, "Voronoi_volume_A3": 14.6, "from_the_nearest_Ru_site_A": 0.35, "Bader_charge_e": -0.19, "moment_muB": -0.0}, "emptiest_Ru_site_before_it_was_emptied": {"height_A": -0.89, "neighbours_A": {"O": [2.02]}, "next_atom_beyond_those_A": 2.53, "Voronoi_volume_A3": 12.7}, "nearest_atom_to_that_site_now_A": 2.05, "P_to_that_A": 2.72, "over_the_lowest_form_eV": {"r²SCAN": 1.69}}], "lowest_form_over_the_lowest_state_of_P_here_eV": {"r²SCAN": 0.59, "PBEsol": 0.28, "RPBE": 0.26}, "main_hops": [{"hop": 1, "between_forms": ["B", "E"], "atoms_that_move_A": [["Ru", 2.06], ["P", 1.51]], "P_at_the_top": {"height_A": -1.16, "neighbours_A": {"Ru": [2.28, 2.3, 2.35, 2.39, 2.54, 2.55, 2.57], "O": [2.81]}, "next_atom_beyond_those_A": 2.95, "Voronoi_volume_A3": 12.8, "Bader_charge_e": -0.13, "moment_muB": 0.01}, "top_over_its_two_ends_eV": {"r²SCAN": [0.63]}, "top_over_the_lowest_form_eV": {"r²SCAN": 2.32}}, {"hop": 2, "between_forms": ["D", "C"], "atoms_that_move_A": [["Ru", 2.67]], "Ru_at_the_top": {"height_A": -0.73, "neighbours_A": {"O": [2.08], "P": [2.18]}, "next_atom_beyond_those_A": 2.49, "Voronoi_volume_A3": 17.9, "Bader_charge_e": 0.36, "moment_muB": 0.84}, "top_over_its_two_ends_eV": {"r²SCAN": [1.25, 1.27]}, "top_over_the_lowest_form_eV": {"r²SCAN": 2.58}}], "lowest_route_along_[2-1-10]": {"hops_in_a_repeat": 23, "repeat_A": {"[2-1-10]": 6.76, "[01-10]": 7.03}, "highest_hop": 2, "migration_barrier_eV": {"r²SCAN": 2.58, "PBEsol": 2.71, "RPBE": 2.33}}, "lowest_route_along_[01-10]": {"hops_in_a_repeat": 23, "repeat_A": {"[2-1-10]": 6.76, "[01-10]": 7.03}, "highest_hop": 2, "migration_barrier_eV": {"r²SCAN": 2.58, "PBEsol": 2.71, "RPBE": 2.33}}}, {"defect": "P as an interstitial, or on a site beside an interstitial Ru atom", "searched": {"PET-MAD": {"starts": 320, "forms": 168, "paths": 571}, "r²SCAN": {"forms": 17, "paths": 9, "further_tops_looked_at": 12}}, "forms": [{"form": "A", "P": {"height_A": 0.9, "neighbours_A": {"O": [1.58, 1.58]}, "next_atom_beyond_those_A": 2.23, "Voronoi_volume_A3": 10.7, "from_the_nearest_Ru_site_A": 2.06, "Bader_charge_e": 1.69}, "host_atoms_well_off_their_sites": 2, "over_the_lowest_form_eV": {"r²SCAN": 0.0}}, {"form": "B", "P": {"height_A": -1.01, "neighbours_A": {"Ru": [2.19, 2.31, 2.33, 2.38, 2.45, 2.68, 2.81]}, "next_atom_beyond_those_A": 2.84, "Voronoi_volume_A3": 13.4, "from_the_nearest_Ru_site_A": 0.71, "Bader_charge_e": -0.12}, "Ru_atom_farthest_off_a_site": {"height_A": 0.62, "neighbours_A": {"O": [1.96, 2.0], "P": [2.19], "Ru": [2.36]}, "next_atom_beyond_those_A": 2.72, "Voronoi_volume_A3": 13.2, "from_the_nearest_Ru_site_A": 1.56}, "P_to_that_A": 2.19, "host_atoms_well_off_their_sites": 4, "over_the_lowest_form_eV": {"r²SCAN": 1.83}}, {"form": "C", "P": {"height_A": -1.2, "neighbours_A": {"Ru": [2.14, 2.26, 2.28, 2.38, 2.42, 2.65, 2.69], "O": [2.73]}, "next_atom_beyond_those_A": 2.89, "Voronoi_volume_A3": 12.0, "from_the_nearest_Ru_site_A": 0.69, "Bader_charge_e": -0.02}, "Ru_atom_farthest_off_a_site": {"height_A": 0.5, "neighbours_A": {"O": [2.1, 2.19, 2.43], "P": [2.14], "Ru": [2.43, 2.7, 2.73]}, "next_atom_beyond_those_A": 3.04, "Voronoi_volume_A3": 12.4, "from_the_nearest_Ru_site_A": 1.49}, "P_to_that_A": 2.14, "host_atoms_well_off_their_sites": 1, "over_the_lowest_form_eV": {"r²SCAN": 1.98}}], "lowest_form_over_the_lowest_state_of_P_here_eV": {"r²SCAN": 0.0, "PBEsol": 0.0, "RPBE": 0.0}, "main_hops": [{"hop": 1, "between_forms": ["one that isn't listed", "one that isn't listed"], "atoms_that_move_A": [["P", 2.02], ["Ru", 1.71], ["Ru", 1.69], ["O", 0.86]], "P_at_the_top": {"height_A": -1.23, "neighbours_A": {"Ru": [2.19, 2.21, 2.21, 2.22, 2.43, 2.52, 2.56]}, "next_atom_beyond_those_A": 2.92, "Voronoi_volume_A3": 11.5, "Bader_charge_e": 0.02}, "top_over_the_lowest_form_eV": {"r²SCAN": 2.58}}, {"hop": 2, "between_forms": ["C", "B"], "atoms_that_move_A": [["Ru", 1.73], ["P"]], "P_at_the_top": {"height_A": -1.31, "neighbours_A": {"Ru": [2.13, 2.25, 2.27, 2.33]}, "next_atom_beyond_those_A": 2.61, "Voronoi_volume_A3": 12.0, "Bader_charge_e": -0.01}, "top_over_its_two_ends_eV": {"r²SCAN": [0.69, 0.85]}, "top_over_the_lowest_form_eV": {"r²SCAN": 2.67}}], "lowest_route_along_[2-1-10]": {"hops_in_a_repeat": 14, "repeat_A": {"[2-1-10]": 9.46, "[01-10]": 2.34}, "highest_hop": 2, "migration_barrier_eV": {"r²SCAN": 2.67, "PBEsol": 2.59, "RPBE": 2.61}}, "lowest_route_along_[01-10]": {"hops_in_a_repeat": 14, "repeat_A": {"[2-1-10]": 9.46, "[01-10]": 2.34}, "highest_hop": 2, "migration_barrier_eV": {"r²SCAN": 2.67, "PBEsol": 2.59, "RPBE": 2.61}}}], "result": {"in the perfect crystal": {"carried_in_r²SCAN_by": "P in place of Ru, with one Ru vacancy", "activation_energy_eV": {"r²SCAN": 3.62, "PBEsol": 3.96, "RPBE": 3.35}}, "along [2-1-10]": {"carried_in_r²SCAN_by": "P as an interstitial, or on a site beside an interstitial Ru atom", "activation_energy_eV": {"r²SCAN": 2.67, "PBEsol": 2.59, "RPBE": 2.59}}, "along [01-10]": {"carried_in_r²SCAN_by": "P as an interstitial, or on a site beside an interstitial Ru atom", "activation_energy_eV": {"r²SCAN": 2.67, "PBEsol": 2.59, "RPBE": 2.59}}, "segregation_energy_eV_negative_if_bound": {"r²SCAN": -2.22, "PBEsol": -1.86, "RPBE": -1.86}, "easiest_top_over_the_lowest_state_in_the_perfect_crystal_eV": {"r²SCAN": 0.45, "PBEsol": 0.73, "RPBE": 0.73}, "easiest_direction_less_the_perfect_crystal_eV": {"r²SCAN": -0.95, "PBEsol": -1.37, "RPBE": -0.76}, "agreement": "The methods agree on the sign. In r²SCAN, PBEsol and RPBE the activation energy is lower along the interface. They span 0.61 eV, or 45% of the largest.", "with_the_segregation_energy_counted": {"about": "That difference plus the segregation energy is the change in the activation energy of the flux of P, while it's dilute and in equilibrium with the perfect crystal. A strongly bound one soon fills its sites, and then gains less.", "easiest_direction_less_the_perfect_crystal_eV": {"r²SCAN": -3.17, "PBEsol": -3.23, "RPBE": -2.62}, "agreement": "The methods agree on the sign. In r²SCAN, PBEsol and RPBE that flux has a lower activation energy along the interface. They span 0.61 eV, or 19% of the largest."}, "log10_rates": {"about": "The common logarithm of (kT/h) exp(−E/kT), per second, with that activation energy as E. The prefactor is assumed, and entropies and correlation are left out, so it may be off by a few powers of ten.", "at_100_C": {"easiest direction": {"r²SCAN": -23.2, "PBEsol": -22.1, "RPBE": -22.1, "spread": 1.1}, "perfect crystal": {"r²SCAN": -36.0, "PBEsol": -40.6, "RPBE": -32.4, "spread": 8.2}}, "at_400_C": {"easiest direction": {"r²SCAN": -6.8, "PBEsol": -6.2, "RPBE": -6.2, "spread": 0.6}, "perfect crystal": {"r²SCAN": -14.0, "PBEsol": -16.5, "RPBE": -11.9, "spread": 4.6}}}}, "structures": {"of": "P as an interstitial, or on a site beside an interstitial Ru atom, at the interface, relaxed in r²SCAN", "cell_A": [[9.4652, 2.342, 0.0], [-6.7608, 7.0261, 0.0], [0.3336, -0.0335, 25.4261]], "interface_at_z_A": 12.71, "symbols": "Si Si Si Si O O O O O O O O Ru Ru Ru Ru Ru Ru Ru Ru Ru Ru Ru Ru Ru O O O O O O O O Si Si Si Si O O O O O O O O Si Si Si Si O O O O O O O O Si Si Si Si O O O O O O O O Si Si Si Si O O O O O O O O Ru Ru Ru Ru Ru Ru Ru Ru Ru Ru Ru Ru Ru Ru Ru Ru Ru Ru Ru Ru Ru Ru Ru Ru Ru Ru Ru Ru Ru Ru Ru Ru Ru Ru Ru Ru Ru Ru Ru Ru Ru Ru Ru Ru Ru Ru Ru Ru Ru Ru Ru Ru Ru Ru Ru Ru Ru Ru Ru Ru Ru Ru Ru Ru Ru Ru Ru Ru Ru Ru Ru Ru Ru Ru Ru Ru Ru Ru P", "lowest_form_A": [[6.59, 3.06, 21.91], [3.56, 6.03, 21.89], [2.09, 1.33, 21.9], [-1.09, 5.08, 21.99], [6.25, 1.89, 23.03], [3.45, 4.64, 22.68], [-4.71, 7.05, 22.89], [-0.81, 3.86, 23.06], [-1.66, 6.23, 23.01], [1.81, 2.61, 22.83], [3.22, 7.2, 22.99], [6.55, 4.45, 22.73], [-5.98, 7.07, 24.67], [-0.62, 2.4, 24.72], [-1.95, 4.68, 24.68], [-3.4, 7.06, 24.59], [2.08, 2.41, 24.73], [0.69, 4.68, 24.7], [-0.6, 7.06, 24.65], [4.86, 2.37, 24.68], [3.46, 4.68, 24.66], [2.1, 7.04, 24.68], [7.45, 2.32, 24.74], [6.18, 4.69, 24.66], [4.69, 7.06, 24.67], [-2.27, 8.03, 13.51], [1.41, 4.19, 14.67], [8.9, 2.11, 13.58], [-3.06, 3.7, 13.6], [0.57, 6.4, 13.45], [3.6, 3.25, 14.61], [-4.58, 5.8, 13.64], [-0.84, 2.32, 13.88], [0.83, 5.71, 14.89], [4.45, 1.89, 14.88], [-3.95, 4.64, 14.6], [-0.32, 1.0, 14.64], [5.92, 2.41, 15.22], [1.88, 6.5, 15.8], [1.22, 1.23, 15.15], [-3.08, 5.28, 15.81], [-0.57, 5.5, 15.59], [3.68, 1.19, 16.1], [4.39, 6.1, 15.35], [8.37, 2.9, 16.0], [6.9, 2.52, 16.51], [3.28, 6.05, 16.5], [2.09, 1.24, 16.51], [-1.71, 5.06, 16.62], [0.02, 8.11, 17.22], [3.19, 4.56, 17.09], [-4.93, 6.95, 17.34], [-1.55, 3.53, 17.11], [-1.57, 6.04, 17.89], [1.72, 2.5, 17.45], [3.52, 6.98, 17.78], [6.45, 3.69, 17.54], [-0.82, 7.38, 18.39], [2.34, 3.78, 18.21], [-5.53, 6.01, 18.48], [-2.23, 2.58, 18.24], [4.78, 1.31, 18.91], [1.2, 4.74, 18.85], [2.6, 8.99, 19.13], [6.11, 5.78, 19.02], [0.26, 7.06, 19.55], [3.28, 3.36, 19.45], [-4.37, 5.79, 19.58], [-1.1, 2.06, 19.26], [1.13, 5.82, 20.07], [4.28, 2.28, 20.09], [-3.56, 4.53, 20.19], [-0.42, 0.87, 20.11], [5.54, 3.07, 20.7], [2.61, 6.21, 20.57], [0.98, 1.35, 20.72], [-2.11, 4.92, 20.76], [0.38, 5.29, 21.38], [3.55, 1.4, 21.21], [5.06, 6.27, 21.4], [8.06, 2.75, 21.3], [8.53, 3.18, 1.29], [-2.31, 3.18, 1.3], [-3.66, 5.54, 1.26], [1.77, 0.84, 1.28], [0.41, 3.18, 1.32], [-0.96, 5.54, 1.28], [-2.3, 7.86, 1.27], [3.12, 3.18, 1.3], [1.76, 5.52, 1.27], [0.41, 7.87, 1.32], [5.81, 3.21, 1.31], [4.47, 5.53, 1.27], [3.09, 7.88, 1.3], [-6.35, 7.1, 3.42], [-0.94, 2.41, 3.43], [-2.3, 4.76, 3.41], [-3.64, 7.1, 3.42], [1.78, 2.41, 3.42], [0.42, 4.76, 3.41], [-0.94, 7.1, 3.42], [4.47, 2.41, 3.42], [3.12, 4.75, 3.43], [1.77, 7.09, 3.42], [7.18, 2.42, 3.43], [5.81, 4.76, 3.42], [4.47, 7.1, 3.41], [8.54, 3.2, 5.55], [-2.28, 3.2, 5.55], [-3.63, 5.54, 5.54], [1.78, 0.85, 5.55], [0.43, 3.2, 5.56], [-0.93, 5.54, 5.55], [-2.28, 7.88, 5.55], [3.13, 3.2, 5.56], [1.78, 5.54, 5.56], [0.42, 7.88, 5.55], [5.83, 3.2, 5.56], [4.48, 5.54, 5.55], [3.13, 7.88, 5.56], [0.44, 0.09, 7.68], [-0.92, 2.43, 7.69], [-2.26, 4.76, 7.68], [-3.62, 7.1, 7.69], [1.78, 2.42, 7.68], [0.42, 4.76, 7.68], [-0.92, 7.11, 7.68], [4.5, 2.42, 7.69], [3.15, 4.77, 7.69], [1.78, 7.11, 7.68], [7.19, 2.43, 7.69], [5.85, 4.75, 7.68], [4.5, 7.11, 7.68], [8.56, 3.23, 9.82], [-2.26, 3.19, 9.82], [-3.6, 5.56, 9.82], [1.82, 0.84, 9.8], [0.43, 3.21, 9.8], [-0.93, 5.57, 9.83], [-2.28, 7.89, 9.84], [3.16, 3.21, 9.8], [1.79, 5.55, 9.77], [0.43, 7.9, 9.82], [5.85, 3.21, 9.86], [4.52, 5.55, 9.78], [3.14, 7.88, 9.78], [-6.37, 7.08, 11.8], [-0.88, 2.43, 11.91], [-2.28, 4.67, 11.87], [-3.65, 7.07, 12.02], [1.81, 2.44, 11.83], [0.44, 4.81, 11.81], [-0.9, 7.12, 11.9], [4.49, 2.41, 11.85], [3.16, 4.79, 11.82], [1.78, 7.07, 11.81], [7.28, 2.45, 11.88], [5.85, 4.82, 11.89], [4.47, 7.16, 11.81], [2.45, 3.66, 13.61]], "top_of_the_easiest_route_A": [[6.59, 3.06, 21.91], [3.56, 6.03, 21.89], [2.09, 1.33, 21.9], [-1.09, 5.08, 21.99], [6.25, 1.89, 23.03], [3.45, 4.64, 22.68], [-4.71, 7.05, 22.89], [-0.81, 3.86, 23.06], [-1.66, 6.23, 23.01], [1.81, 2.61, 22.83], [3.22, 7.2, 22.99], [6.55, 4.45, 22.73], [-5.98, 7.07, 24.67], [-0.62, 2.4, 24.72], [-1.95, 4.68, 24.68], [-3.4, 7.06, 24.59], [2.08, 2.41, 24.73], [0.69, 4.68, 24.7], [-0.6, 7.06, 24.65], [4.86, 2.37, 24.68], [3.46, 4.68, 24.66], [2.1, 7.04, 24.68], [7.45, 2.32, 24.74], [6.18, 4.69, 24.66], [4.69, 7.06, 24.67], [-2.8, 8.62, 13.75], [1.49, 4.48, 13.63], [8.99, 2.12, 13.63], [-3.01, 3.6, 13.61], [0.49, 6.85, 13.89], [3.92, 4.14, 14.21], [-4.49, 5.74, 13.74], [-0.75, 2.35, 13.84], [1.18, 5.66, 14.74], [4.31, 2.75, 14.89], [-3.6, 4.7, 14.64], [-0.27, 1.04, 14.65], [5.89, 2.74, 15.22], [2.47, 6.34, 15.4], [1.25, 1.34, 15.16], [-2.32, 5.49, 15.33], [0.22, 5.05, 15.87], [3.57, 2.06, 16.16], [5.06, 6.32, 15.84], [8.38, 3.0, 15.99], [6.89, 2.66, 16.49], [3.61, 6.13, 16.52], [2.07, 1.55, 16.53], [-1.26, 5.03, 16.52], [0.02, 8.2, 17.1], [3.36, 4.69, 17.21], [-4.69, 7.19, 17.36], [-1.58, 3.56, 17.06], [-1.37, 6.08, 17.73], [1.52, 2.74, 17.49], [3.47, 7.24, 17.67], [6.5, 3.73, 17.63], [-0.75, 7.46, 18.31], [2.36, 3.91, 18.24], [-5.46, 6.23, 18.4], [-2.24, 2.69, 18.26], [4.79, 1.32, 18.87], [1.24, 4.9, 18.85], [2.65, 9.24, 18.99], [6.07, 5.91, 18.96], [0.3, 7.21, 19.51], [3.24, 3.34, 19.45], [-4.39, 5.89, 19.58], [-1.13, 2.25, 19.35], [1.13, 5.95, 20.07], [4.28, 2.27, 20.06], [-3.59, 4.61, 20.17], [-0.44, 0.99, 20.09], [5.52, 3.05, 20.71], [2.61, 6.29, 20.6], [0.96, 1.4, 20.75], [-2.13, 4.96, 20.77], [0.35, 5.37, 21.36], [3.54, 1.37, 21.18], [5.05, 6.3, 21.37], [8.04, 2.77, 21.24], [8.52, 3.16, 1.3], [-2.32, 3.17, 1.3], [-3.66, 5.53, 1.26], [1.77, 0.82, 1.29], [0.4, 3.16, 1.32], [-0.96, 5.53, 1.28], [-2.3, 7.85, 1.28], [3.12, 3.17, 1.3], [1.76, 5.51, 1.27], [0.4, 7.85, 1.33], [5.81, 3.19, 1.32], [4.46, 5.51, 1.28], [3.09, 7.86, 1.31], [-6.35, 7.07, 3.43], [-0.95, 2.38, 3.44], [-2.31, 4.72, 3.42], [-3.65, 7.06, 3.42], [1.77, 2.38, 3.42], [0.42, 4.73, 3.42], [-0.95, 7.07, 3.43], [4.46, 2.38, 3.42], [3.11, 4.72, 3.44], [1.76, 7.05, 3.43], [7.17, 2.39, 3.44], [5.8, 4.73, 3.43], [4.46, 7.06, 3.42], [8.53, 3.15, 5.56], [-2.3, 3.14, 5.56], [-3.65, 5.49, 5.56], [1.77, 0.8, 5.57], [0.41, 3.14, 5.58], [-0.94, 5.48, 5.56], [-2.3, 7.83, 5.57], [3.12, 3.15, 5.57], [1.77, 5.48, 5.55], [0.41, 7.83, 5.56], [5.81, 3.15, 5.58], [4.46, 5.49, 5.57], [3.12, 7.83, 5.58], [0.42, 0.01, 7.7], [-0.94, 2.36, 7.7], [-2.31, 4.68, 7.68], [-3.65, 7.02, 7.7], [1.78, 2.35, 7.7], [0.44, 4.69, 7.67], [-0.94, 7.03, 7.69], [4.47, 2.37, 7.7], [3.12, 4.7, 7.74], [1.78, 7.02, 7.67], [7.16, 2.38, 7.68], [5.81, 4.68, 7.71], [4.47, 7.03, 7.71], [8.52, 3.12, 9.82], [-2.3, 3.1, 9.84], [-3.63, 5.46, 9.86], [1.8, 0.76, 9.84], [0.41, 3.1, 9.83], [-0.94, 5.4, 9.77], [-2.32, 7.8, 9.82], [3.13, 3.14, 9.88], [1.78, 5.46, 9.83], [0.47, 7.84, 9.76], [5.83, 3.12, 9.88], [4.44, 5.43, 9.89], [3.12, 7.77, 9.83], [-6.37, 7.0, 11.82], [-0.93, 2.31, 11.87], [-2.27, 4.6, 11.91], [-3.72, 6.85, 12.02], [1.74, 2.34, 11.85], [0.47, 4.62, 11.84], [-1.43, 7.2, 13.42], [4.46, 2.27, 11.89], [3.17, 4.52, 12.33], [1.74, 7.0, 11.88], [7.25, 2.34, 11.93], [5.83, 4.75, 11.92], [4.42, 7.04, 11.88], [-0.83, 6.95, 11.4]]}, "run_times": ["search for forms and paths on the learned potential PET-MAD, 35 runs (95 to 160 atoms): 2 to 1,724 s each on 8 vCPUs (AMD EPYC, Intel Xeon).", "search for forms and paths on the learned potential PET-MAD, 2 runs (158 to 160 atoms): 6,474 to 7,464 s each on 16 vCPUs (Intel Xeon).", "force constants on the learned potential PET-MAD, from which DFT's optimiser starts, 29 runs (158 to 160 atoms): 43 to 501 s each on 8 vCPUs (AMD EPYC, Intel Xeon).", "r²SCAN relaxations of forms, paths and saddles in the DFT code, 39 runs (158 to 160 atoms): 18 to 477 s each on one H100.", "r²SCAN single point, with a search for lower electronic states, in the DFT code, 17 runs (96 to 160 atoms): 34 to 93 s each on one H100.", "PBEsol stresses of the perfect crystal, for its lattice, in the DFT code (2 atoms): 13 s on 16 vCPUs (AMD EPYC).", "PBEsol single point, with a search for lower electronic states, in the DFT code, 5 runs (158 to 160 atoms): 26 to 31 s each on one H100.", "RPBE stresses of the perfect crystal, for its lattice, in the DFT code (2 atoms): 13 s on 16 vCPUs (AMD EPYC).", "RPBE single point, with a search for lower electronic states, in the DFT code, 5 runs (158 to 160 atoms): 26 to 37 s each on one H100.", "PBEsol single point, with a search for lower electronic states, in the DFT code (159 atoms): 32 s on one H200.", "RPBE single point, with a search for lower electronic states, in the DFT code (159 atoms): 28 s on one H200.", "r²SCAN relaxations of forms, paths and saddles in the DFT code, 13 runs (95 to 97 atoms): 145 to 2,241 s each on 8 vCPUs (AMD EPYC, AMD EPYC 9755).", "PBEsol single point, with a search for lower electronic states, in the DFT code, 6 runs (95 to 97 atoms): 311 to 705 s each on 8 vCPUs (AMD EPYC, AMD EPYC 9755).", "RPBE single point, with a search for lower electronic states, in the DFT code, 6 runs (95 to 97 atoms): 413 to 1,064 s each on 8 vCPUs (AMD EPYC, AMD EPYC 9755, Intel Xeon).", "r²SCAN single point, with a search for lower electronic states, in the DFT code, 5 runs (95 atoms): 958 to 1,382 s each on 8 vCPUs (AMD EPYC, AMD EPYC 9755).", "r²SCAN single point, with a search for lower electronic states, in the DFT code (96 atoms): 357 s on 16 vCPUs (AMD EPYC)."]}